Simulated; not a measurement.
{"material": "Fm-3m Ni(110) on Aea2 Si₂CN₄(100)", "family": "metals on semiconductors and insulators", "design": {"substrate": "Si2CN4", "film": "Ni", "fit": 1}, "method": "One abrupt interface between two stoichiometric slabs in vacuum, at 0 K, with the film strained to the substrate. Indices are on the axes of each space group's standard setting. Each crystal was relaxed beforehand in r²SCAN+rVV10 in VASP. The learned potential PET-MAD ranked its faces and endings, and with D3 chose the arrangement, and but for magnetic metals and some other magnets set the film's thinning and inner displacements and each slab's far face, which DFT holds as they are. r²SCAN+rVV10 in our DFT code (PAW, 480 eV, dipole correction) relaxed up to 6 Å on each side of the interface, and the same atoms of each slab alone, for up to three pairs of endings. The values are those of the pair with the highest work of separation less the cost of its two cuts, which is the potential's less what the bare slabs gain in DFT. Band edges are those of the unstrained bulk crystals in HSE06, plus any spin–orbit shift from r²SCAN in VASP, lined up by the atoms' potentials in each slab's middle, and followed to the interface along any field there.", "check_against_measurements": {"summary": "The barriers were compared with published measurements on 249 pairs, whatever face was measured and with a pair's two barriers related by its measured gap, and were 0.45 eV off for electrons and 0.53 for holes (root mean square), with the largest misses on wide gaps. Their differences between two substrates under one metal beat predicting none, though for electrons only narrowly without the gaps of over 5 eV, but those between two metals on one substrate didn't: they were 0.44 eV off against 0.38, though 70% of those measured at 0.2 eV or more had the right sign. The works were compared with those of 62 pairs, mostly from liquid drops on ceramics or glass and then raised by 28% (the median by which the solid metals' calculated surface energies exceed their liquids' measured surface tensions), and were 0.76 J/m² too high on average, most of all on nitrides, SiC and diamond, and their differences were worse than predicting none (1.04 against 0.54 J/m²). The dipole is unchecked. Where two metals' barriers were calculated to differ by 0.65 eV or more, the measured difference was typically a third of that, so a ranking of metals is the calculation's, and may not hold in real contacts. The 25 electron barriers that were calculated at 0.6 eV or less, with 1.5 eV or more for holes, were 0.5 eV too low on average. About a fifth of the library was added after this comparison: most of its magnets, ordered alloys and semimetals, every crystal of over 24 atoms, and those with Pr, Nd or a noble gas. Eleven electron barriers with those metals, seven of them Cr's, were then 0.77 eV off, or 0.43 without Cr on BN, which was 2.2 eV too low. Three more were stopped unfinished.", "properties": {"electron barrier": {"bar": "missed, with an error in a change of substrate of 0.63 eV, against a bar of 0.40 and 1.31 for predicting no change", "least_change_taken_as_resolved": "0.65 eV"}, "hole barrier": {"bar": "missed, with an error in a change of substrate of 0.80 eV, against a bar of 0.40 and 1.71 for predicting no change", "least_change_taken_as_resolved": "0.8 eV"}}, "failed": {"a barrier's change between two metals on one substrate": "an error of 0.44 eV, against a bar of 0.40 and 0.38 for predicting no change", "work of separation": "an error in a change of 1.04 J/m², against a bar of 0.45 and 0.54 for predicting no change"}}, "known_limit": "Against measurements of liquid metals on crystals with a gap, this method's works of separation did worse than predicting no change. They are those of ideal, clean faces, and can be many times the measured ones, above all on diamond, SiC and nitrides. Our DFT code often warns that a k-mesh, which is shifted off Γ, lacks the crystal's symmetry. For 107 bulk crystals with that warning, the HSE06 gaps were within 0.1 eV of VASP's. Its effect on the slabs is untested.", "warnings": ["Nothing tests how far the two crystals would react in time, or whether this interface could be grown. Other faces, endings or oxygen contents can give very different values."], "substrate": {"formula": "Si2CN4", "space_group": "Aea2", "lattice_lengths_A": [5.447, 13.937, 4.835], "face": "(100)", "cells_in_the_ending": 1, "outer_planes_before_relaxing": "SiN, CN₂ at 0.7 Å, SiN at 1.3 Å, SiN at 2.8 Å", "on_the_relaxed_bare_face": "each element's outermost atom lies at a depth of 0.0 Å for N, 0.4 Å for C and 0.5 Å for Si", "hse06_gap_eV": 5.77, "r2scan_rvv10_gap_without_spin_orbit_coupling_eV": 4.9, "spin_orbit_coupling_included": false, "bare_ionisation_energy_eV": 7.69, "bare_electron_affinity_eV": 1.92}, "film": {"formula": "Ni", "space_group": "Fm-3m", "lattice_lengths_A": [3.469, 3.469, 3.469], "face": "(110)", "cells_in_the_ending": 1, "outer_planes_before_relaxing": "Ni, Ni at 1.2 Å, Ni at 2.5 Å", "note": "The lattice lengths are the unstrained crystal's, and the bare levels the strained film's.", "bare_work_function_eV": 4.34}, "fit": "4 cells of Ni(110) on 1 of Si₂CN₄(100), with [1-10] along [001], in 33.7 Å² and 89 atoms; the film is strained by +0.4% and −1.4% in the plane and +0.5% along its normal", "values": {"electron_barrier_eV": 3.5, "hole_barrier_eV": 2.27, "work_of_separation_J_per_m2": 1.92, "shortest_distance_across_A": 1.87, "interface_dipole_eV": -1.08}, "standard_errors": {}, "definitions": {"electron_barrier_eV": "The substrate's conduction edge less the Fermi level.", "hole_barrier_eV": "The Fermi level less the substrate's valence edge.", "work_of_separation_J_per_m2": "The energy to part the interface into two relaxed slabs, with the film still strained.", "shortest_distance_across_A": "The shortest distance between an atom of the substrate and one of the film.", "interface_dipole_eV": "How far joining raises the film's levels against the substrate's, from where a common vacuum level puts them."}, "search": ["the learned potential PET-MAD, with D3's dispersion, relaxed 32 placings, and has a work of separation of 2.16 J/m² for this one", "Si₂CN₄ ends, before relaxing and in one cell of its face, in SiN, CN₂ at 0.7 Å, SiN at 1.3 Å, SiN at 2.8 Å", "in the search, ferromagnetic Ni kept its bulk's structure throughout"], "other_endings": [], "bonding": "shortest distance across 1.87 Å (Ni–N, the film's atom first); contacts within 1.17 times their covalent radii and 0.7 Å of both atoms' shortest: Ni–N 5.9 per nm² at 1.87–2.02 Å, Ni–Si 5.9 per nm² at 2.20–2.55 Å", "structure": {"cell_A": [[4.835, 0.0, 0.0], [2.418, 6.968, 0.0], [0.0, 0.0, 44.8]], "symbols": "N Si N C N Si N N Si N C N Si N N Si N C N Si N N Si N C N Si N N Si N C N Si N N Si N C N Si N N Si N C N Si N Ni Ni Ni Ni Ni Ni Ni Ni Ni Ni Ni Ni Ni Ni Ni Ni Ni Ni Ni Ni Ni Ni Ni Ni Ni Ni Ni Ni Ni Ni Ni Ni Ni Ni Ni Ni Ni Ni Ni Ni", "substrate_atoms": 49, "positions_from_the_learned_potential_A": [[4.1, 2.68, 7.27], [2.61, 2.33, 7.77], [1.89, 0.84, 7.7], [4.55, 6.6, 7.73], [4.68, 5.42, 7.76], [4.81, 3.79, 8.29], [1.66, 3.5, 8.57], [4.1, 3.74, 9.9], [2.42, 4.1, 10.02], [2.15, 5.76, 10.21], [7.04, 6.93, 10.51], [4.61, 1.13, 10.79], [4.84, 2.79, 11.13], [1.67, 3.19, 11.29], [4.1, 3.17, 12.64], [2.42, 2.82, 12.8], [2.14, 1.2, 13.18], [2.18, 0.0, 13.32], [4.56, 5.77, 13.46], [4.84, 4.15, 13.85], [1.68, 3.8, 14.0], [4.1, 3.8, 15.37], [2.42, 4.15, 15.52], [2.14, 5.77, 15.91], [4.59, 0.0, 16.05], [4.56, 1.2, 16.19], [4.84, 2.82, 16.57], [1.68, 3.17, 16.73], [4.1, 3.17, 18.09], [2.42, 2.82, 18.24], [2.14, 1.2, 18.63], [2.18, 0.0, 18.77], [4.56, 5.77, 18.91], [4.84, 4.15, 19.3], [1.68, 3.8, 19.45], [4.09, 3.78, 20.8], [2.43, 4.2, 20.95], [2.21, 5.86, 21.28], [4.62, 0.05, 21.6], [4.56, 1.21, 21.94], [4.83, 2.88, 22.08], [1.68, 3.24, 22.18], [4.09, 3.48, 23.54], [2.4, 3.25, 23.76], [2.08, 1.65, 24.51], [2.13, 0.49, 24.06], [4.56, 6.32, 23.69], [4.85, 4.75, 24.46], [1.68, 4.49, 24.63], [2.84, 6.74, 37.53], [1.63, 1.52, 36.29], [2.84, 6.74, 35.06], [4.05, 5.0, 33.83], [2.84, 6.74, 32.59], [1.63, 1.52, 31.36], [2.84, 6.74, 30.13], [1.63, 1.52, 28.89], [2.84, 6.74, 27.66], [1.63, 1.52, 26.43], [5.26, 6.74, 37.53], [4.05, 1.52, 36.29], [5.26, 6.74, 35.06], [6.47, 5.0, 33.83], [5.26, 6.74, 32.59], [4.05, 1.52, 31.36], [5.26, 6.74, 30.13], [4.05, 1.52, 28.89], [5.26, 6.74, 27.66], [4.05, 1.52, 26.43], [5.26, 3.26, 37.53], [6.47, 5.0, 36.29], [5.26, 3.26, 35.06], [1.63, 1.52, 33.83], [5.26, 3.26, 32.59], [6.47, 5.0, 31.36], [5.26, 3.26, 30.13], [6.47, 5.0, 28.89], [5.26, 3.26, 27.66], [6.47, 5.0, 26.43], [2.84, 3.26, 37.53], [4.05, 5.0, 36.29], [2.84, 3.26, 35.06], [4.05, 1.52, 33.83], [2.84, 3.26, 32.59], [4.05, 5.0, 31.36], [2.84, 3.26, 30.13], [4.05, 5.0, 28.89], [2.84, 3.26, 27.66], [4.05, 5.0, 26.43]], "relaxed_positions_A": [[4.1, 2.68, 7.27], [2.61, 2.33, 7.77], [1.89, 0.84, 7.7], [4.55, 6.6, 7.73], [4.68, 5.42, 7.76], [4.81, 3.79, 8.29], [1.66, 3.5, 8.57], [4.1, 3.74, 9.9], [2.42, 4.1, 10.02], [2.15, 5.76, 10.21], [7.04, 6.93, 10.51], [4.61, 1.13, 10.79], [4.84, 2.79, 11.13], [1.67, 3.19, 11.29], [4.1, 3.17, 12.64], [2.42, 2.82, 12.8], [2.14, 1.2, 13.18], [2.18, 0.0, 13.32], [4.56, 5.77, 13.46], [4.84, 4.15, 13.85], [1.68, 3.8, 14.0], [4.1, 3.8, 15.37], [2.42, 4.15, 15.52], [2.14, 5.77, 15.91], [4.59, 0.0, 16.05], [4.56, 1.2, 16.19], [4.84, 2.82, 16.57], [1.68, 3.17, 16.73], [4.1, 3.17, 18.09], [2.42, 2.82, 18.24], [2.14, 1.2, 18.63], [2.18, 0.0, 18.77], [4.56, 5.77, 18.91], [4.84, 4.15, 19.3], [1.68, 3.8, 19.45], [4.09, 3.78, 20.8], [2.43, 4.2, 20.95], [2.2, 5.86, 21.27], [4.61, 0.05, 21.6], [4.55, 1.21, 21.95], [4.83, 2.89, 22.09], [1.68, 3.23, 22.17], [4.09, 3.48, 23.54], [2.4, 3.24, 23.75], [2.09, 1.65, 24.49], [2.13, 0.48, 24.05], [4.54, 6.31, 23.71], [4.84, 4.74, 24.5], [1.67, 4.47, 24.62], [2.84, 6.74, 37.5], [1.63, 1.52, 36.27], [2.84, 6.74, 35.03], [4.05, 5.0, 33.8], [2.84, 6.74, 32.57], [1.63, 1.51, 31.34], [2.84, 6.75, 30.11], [1.63, 1.52, 28.86], [2.84, 6.74, 27.65], [1.65, 1.52, 26.45], [5.26, 6.74, 37.5], [4.05, 1.52, 36.27], [5.26, 6.74, 35.03], [6.46, 5.0, 33.8], [5.26, 6.74, 32.57], [4.05, 1.51, 31.34], [5.26, 6.75, 30.12], [4.05, 1.52, 28.87], [5.25, 6.73, 27.66], [4.05, 1.52, 26.52], [5.26, 3.26, 37.5], [6.46, 5.0, 36.27], [5.26, 3.26, 35.03], [1.63, 1.52, 33.8], [5.26, 3.26, 32.57], [6.47, 5.0, 31.35], [5.26, 3.26, 30.13], [6.47, 5.0, 28.88], [5.26, 3.28, 27.65], [6.5, 4.98, 26.42], [2.84, 3.26, 37.5], [4.05, 5.0, 36.27], [2.84, 3.26, 35.03], [4.05, 1.52, 33.8], [2.84, 3.26, 32.57], [4.05, 5.0, 31.36], [2.84, 3.26, 30.13], [4.05, 5.0, 28.93], [2.84, 3.26, 27.67], [4.05, 5.0, 26.53]], "largest_force_eV_per_A": 0.173}, "run_times": ["structure search with the learned potential PET-MAD and D3 (89 atoms): 232 s on 16 vCPUs (AMD EPYC).", "r²SCAN+rVV10 potentials and edges of a bulk crystal in our DFT code (14 atoms): 5 s on 16 vCPUs (AMD EPYC).", "HSE06 band edges of a bulk crystal in our DFT code (14 atoms): 16 s on 16 vCPUs (AMD EPYC).", "r²SCAN+rVV10 relaxation of a slab in our DFT code, 3 runs (40 to 89 atoms): 25 to 686 s each on 16 vCPUs (AMD EPYC).", "r²SCAN+rVV10 single point of a slab in our DFT code (89 atoms): 709 s on 60 vCPUs (Intel Xeon).", "r²SCAN+rVV10 single point of a slab in our DFT code, 2 runs (40 to 49 atoms): 44 to 246 s each on 16 vCPUs (AMD EPYC)."]}